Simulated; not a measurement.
{"material": "P6/mmm LaCu₂(0001) on P-3m1 Ge₂Sb₂Te₅(0001)", "family": "metals on semiconductors and insulators", "design": {"substrate": "Ge2Sb2Te5", "film": "LaCu2", "fit": 1}, "method": "One abrupt interface between two stoichiometric slabs in vacuum, at 0 K, with the film strained to the substrate. Indices are on the axes of each space group's standard setting. Each crystal was relaxed beforehand in r²SCAN+rVV10 in VASP. The learned potential PET-MAD ranked its faces and endings, and with D3 chose the arrangement, and but for magnetic metals and some other magnets set the film's thinning and inner displacements and each slab's far face, which DFT holds as they are. r²SCAN+rVV10 in our DFT code (PAW, 480 eV, dipole correction) relaxed up to 6 Å on each side of the interface, and the same atoms of each slab alone, for up to three pairs of endings. The values are those of the pair with the highest work of separation less the cost of its two cuts, which is the potential's less what the bare slabs gain in DFT. Band edges are those of the unstrained bulk crystals in HSE06, plus any spin–orbit shift from r²SCAN in VASP, lined up by the atoms' potentials in each slab's middle, and followed to the interface along any field there.", "check_against_measurements": {"summary": "The barriers were compared with published measurements on 249 pairs, whatever face was measured and with a pair's two barriers related by its measured gap, and were 0.45 eV off for electrons and 0.53 for holes (root mean square), with the largest misses on wide gaps. Their differences between two substrates under one metal beat predicting none, though for electrons only narrowly without the gaps of over 5 eV, but those between two metals on one substrate didn't: they were 0.44 eV off against 0.38, though 70% of those measured at 0.2 eV or more had the right sign. The works were compared with those of 62 pairs, mostly from liquid drops on ceramics or glass and then raised by 28% (the median by which the solid metals' calculated surface energies exceed their liquids' measured surface tensions), and were 0.76 J/m² too high on average, most of all on nitrides, SiC and diamond, and their differences were worse than predicting none (1.04 against 0.54 J/m²). The dipole is unchecked. Where two metals' barriers were calculated to differ by 0.65 eV or more, the measured difference was typically a third of that, so a ranking of metals is the calculation's, and may not hold in real contacts. The 25 electron barriers that were calculated at 0.6 eV or less, with 1.5 eV or more for holes, were 0.5 eV too low on average. About a fifth of the library was added after this comparison: most of its magnets, ordered alloys and semimetals, every crystal of over 24 atoms, and those with Pr, Nd or a noble gas. Eleven electron barriers with those metals, seven of them Cr's, were then 0.77 eV off, or 0.43 without Cr on BN, which was 2.2 eV too low. Three more were stopped unfinished.", "properties": {"electron barrier": {"bar": "missed, with an error in a change of substrate of 0.63 eV, against a bar of 0.40 and 1.31 for predicting no change", "least_change_taken_as_resolved": "0.65 eV"}, "hole barrier": {"bar": "missed, with an error in a change of substrate of 0.80 eV, against a bar of 0.40 and 1.71 for predicting no change", "least_change_taken_as_resolved": "0.8 eV"}}, "failed": {"a barrier's change between two metals on one substrate": "an error of 0.44 eV, against a bar of 0.40 and 0.38 for predicting no change", "work of separation": "an error in a change of 1.04 J/m², against a bar of 0.45 and 0.54 for predicting no change"}}, "known_limit": "Against measurements of liquid metals on crystals with a gap, this method's works of separation did worse than predicting no change. They are those of ideal, clean faces, and can be many times the measured ones, above all on diamond, SiC and nitrides.", "warnings": ["Spin–orbit coupling may close or invert Ge₂Sb₂Te₅'s gap, which these edges don't allow for, so they may be out by a few tenths of an eV.", "Ge₂Sb₂Te₅ is a small ordered cell, which stands for a crystal whose mixed atoms are usually disordered. Its gap and band edges may differ from a random one's by a few tenths of an eV.", "Nothing tests how far the two crystals would react in time, or whether this interface could be grown. Other faces, endings or oxygen contents can give very different values."], "caution": "Some of these results are doubtful; see the notes after them.", "substrate": {"formula": "Ge2Sb2Te5", "space_group": "P-3m1", "lattice_lengths_A": [4.243, 4.243, 17.33], "face": "(0001)", "cells_in_the_ending": 1, "outer_planes_before_relaxing": "Te, Sb at 1.7 Å", "on_the_relaxed_bare_face": "each element's outermost atom lies at a depth of 0.0 Å for Te, 1.7 Å for Sb and 5.4 Å for Ge", "hse06_gap_eV": 0.33, "r2scan_rvv10_gap_without_spin_orbit_coupling_eV": 0.37, "spin_orbit_coupling_included": true, "bare_ionisation_energy_eV": 4.68, "bare_electron_affinity_eV": 4.35}, "film": {"formula": "LaCu2", "space_group": "P6/mmm", "lattice_lengths_A": [4.283, 4.283, 3.848], "face": "(0001)", "cells_in_the_ending": 1, "outer_planes_before_relaxing": "La, Cu₂ at 1.9 Å", "on_the_relaxed_bare_face": "each element's outermost atom lies at a depth of 0.0 Å for La and 1.7 Å for Cu", "note": "The lattice lengths are the unstrained crystal's, and the bare levels the strained film's.", "bare_work_function_eV": 2.78}, "fit": "1 cell of LaCu₂(0001) on 1 of Ge₂Sb₂Te₅(0001), with [2-1-10] along [11-20], in 15.6 Å² and 27 atoms; the film is strained by −0.9% and −0.9% in the plane and +1.6% along its normal", "values": {"electron_barrier_eV": -0.23, "hole_barrier_eV": 0.56, "work_of_separation_J_per_m2": 1.62, "shortest_distance_across_A": 3.31, "interface_dipole_eV": -1.34}, "standard_errors": {"electron_barrier_eV": 0.23, "hole_barrier_eV": 0.23, "interface_dipole_eV": 0.23}, "definitions": {"electron_barrier_eV": "The substrate's conduction edge less the Fermi level.", "hole_barrier_eV": "The Fermi level less the substrate's valence edge.", "work_of_separation_J_per_m2": "The energy to part the interface into two relaxed slabs, with the film still strained.", "shortest_distance_across_A": "The shortest distance between an atom of the substrate and one of the film.", "interface_dipole_eV": "How far joining raises the film's levels against the substrate's, from where a common vacuum level puts them.", "standard_errors": "Rough allowances for tied endings, a field in a slab, charge in r²SCAN's bands or a semimetal's gap on the k-mesh. They aren't statistical, and leave out the method's own error."}, "search": ["the learned potential PET-MAD, with D3's dispersion, relaxed 32 placings of 2 pairs of endings, and has a work of separation of 1.93 J/m² for this one", "Ge₂Sb₂Te₅ ends, before relaxing and in one cell of its face, in Te, Sb at 1.7 Å", "LaCu₂ ends, before relaxing and in one cell of its face, in La, Cu₂ at 1.9 Å"], "other_endings": ["in the same DFT with LaCu₂ ending in Cu₂, La at 1.9 Å, which ranks 0.34 J/m² behind: electron barrier −0.11 eV, hole barrier 0.44 eV, dipole +0.08 eV and work of separation 1.28 J/m², with a bare work function of 4.32 eV for LaCu₂ and Cu–Te nearest across (its joined cell's furthest atom, of Te, moved 0.21 Å; less sure, for charge in r²SCAN's own bands and a negative barrier)"], "bonding": "shortest distance across 3.31 Å (La–Te, the film's atom first); contacts within 1.17 times their covalent radii and 0.7 Å of both atoms' shortest: La–Te 19.2 per nm² at 3.31–3.34 Å", "structure": {"cell_A": [[4.243, 0.0, 0.0], [-2.122, 3.675, 0.0], [0.0, 0.0, 57.6]], "symbols": "Te Sb Te Ge Te Ge Te Sb Te Te Sb Te Ge Te Ge Te Sb Te Cu Cu La Cu Cu La Cu Cu La", "substrate_atoms": 18, "positions_from_the_learned_potential_A": [[2.12, 1.23, 7.04], [0.01, 0.0, 8.75], [0.0, 2.45, 10.76], [2.12, 1.22, 12.42], [0.0, 0.0, 14.14], [0.0, 2.45, 15.86], [2.12, 1.22, 17.52], [0.0, 0.0, 19.55], [0.0, 2.45, 21.25], [2.12, 1.22, 24.36], [0.0, 0.0, 26.06], [0.0, 2.45, 28.09], [2.12, 1.22, 29.75], [0.0, 0.0, 31.47], [0.0, 2.45, 33.19], [2.12, 1.22, 35.1], [2.12, 3.67, 36.9], [-0.0, 2.45, 38.91], [0.01, 2.45, 50.56], [2.14, 1.22, 50.56], [-2.11, 3.67, 48.76], [0.01, 2.44, 46.81], [2.13, 1.22, 46.81], [-2.11, 3.66, 44.92], [0.02, 2.46, 42.97], [2.14, 1.23, 42.96], [0.0, 0.0, 41.08]], "relaxed_positions_A": [[2.12, 1.23, 7.04], [0.01, 0.0, 8.75], [0.0, 2.45, 10.76], [2.12, 1.22, 12.42], [0.0, 0.0, 14.14], [0.0, 2.45, 15.86], [2.12, 1.22, 17.52], [0.0, 0.0, 19.55], [0.0, 2.45, 21.25], [2.12, 1.22, 24.36], [0.0, 0.0, 26.06], [0.0, 2.45, 28.09], [2.12, 1.22, 29.75], [0.0, 0.0, 31.47], [0.0, 2.45, 33.19], [2.14, 1.22, 34.93], [2.13, 3.67, 36.86], [-0.0, 2.45, 38.83], [0.04, 2.43, 50.61], [2.16, 1.21, 50.61], [-2.08, 3.65, 48.82], [0.04, 2.43, 46.87], [2.16, 1.2, 46.87], [-2.07, 3.65, 44.91], [0.01, 2.45, 42.95], [2.13, 1.22, 42.93], [-0.02, 0.01, 41.07]], "largest_force_eV_per_A": 0.034}, "notes_on_the_results": {"warnings": ["The Fermi level has reached r²SCAN's own conduction band, whose carriers hold it back, so the barriers are less sure. The edges are read just behind the relaxed atoms.", "A negative barrier's size isn't reliable, since the edges were corrected after the charge had settled, and the k-mesh misses the band's extremum. It means that there is little or no barrier, and that the other is about the gap."]}, "run_times": ["structure search with the learned potential PET-MAD and D3 (27 atoms): 109 s on 16 vCPUs (AMD EPYC).", "r²SCAN+rVV10 potentials and edges of a bulk crystal in our DFT code (9 atoms): 9 s on 16 vCPUs (AMD EPYC).", "HSE06 band edges of a bulk crystal in our DFT code (9 atoms): 17 s on 16 vCPUs (AMD EPYC).", "r²SCAN+rVV10 relaxation of a slab in our DFT code, 2 runs (18 to 27 atoms): 20 to 82 s each on 16 vCPUs (AMD EPYC).", "r²SCAN+rVV10 single point of a slab in our DFT code, 2 runs (18 to 27 atoms): 30 to 86 s each on 16 vCPUs (AMD EPYC).", "r²SCAN+rVV10 relaxation of a slab in our DFT code, 3 runs (9 to 27 atoms): 28 to 197 s each on 16 vCPUs (AMD EPYC).", "r²SCAN+rVV10 single point of a slab in our DFT code, 3 runs (9 to 27 atoms): 32 to 488 s each on 16 vCPUs (AMD EPYC, Intel Xeon)."]}